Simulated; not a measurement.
{"property": "how strain changes a point defect's energies", "host": "4H-SiC", "formula": "SiC", "defect": "As on a site of Si paired with vanadium on a site of Si", "symbol": "As_Si–V_Si", "method": "Plane-wave PAW DFT, in a supercell of 400 sites with one k-point at Γ, Gaussian smearing of 0.01 eV and no symmetry, at 0 K and without vibrations, dispersion or spin–orbit coupling. Each charge starts from its own lowest site, structure and spin, which a search of many sites, rebonded shapes and random moves had found in r²SCAN and HSE06, without strain and with an older build. HSE06 relaxed the atoms to 0.005 eV/Å without strain, and to 0.01 at each strain of the series. DD-r²SCAN and r²SCAN each moved the atoms again, without strain. Each method has its own lattice and elastic constants, and its cutoff's middle is 390 eV in HSE06, 450 eV in DD-r²SCAN and 450 eV in r²SCAN. DD-r²SCAN is a dielectric-dependent global hybrid on r²SCAN, whose 15.1% of exact exchange is the inverse of r²SCAN's optical permittivity. G₀W₀ gives only the slope of the host's gap, on r²SCAN's orbitals and lattice and among 6×6×2 k-points. Each relaxed cell was searched for lower electronic states, with an open shell's net spin held. A strained one starts from the unstrained structure and magnetic order, so another form may come lower under strain. Dipoles come from the stress less the perfect supercell's, averaged over the defect's own symmetry. Charged formation energies have Kumagai and Oba's correction, with r²SCAN's static permittivity and its slope in the strain. Their dipoles take the band edge's own slope, in place of the program's estimated offset.", "known_error": "Against measurements, and as a share of their mean size, HSE06 missed the volumes of 12 dopants in Si, Ge, GaAs and diamond by 20% on average, the pressure shifts of 16 levels in Si, Ge, GaAs and InP by 19%, and the traceless dipoles of 6 defects in Si and diamond by 26%, with every clear sign right. Most of those levels' shifts are largely the band's own. No other host was checked, and so no oxide or nitride.", "definitions": "Strain and stress are positive in tension. The conventional cell's a lies along x and its b in the plane of x and y, and tensors are listed as xx, yy, zz, yz, xz and xy. The elastic dipole is minus the formation energy's slope in the strain, with the atoms' chemical potentials fixed. The relaxation volume is that energy's slope in the pressure, where 1 Å³ is 6.24 meV/GPa. It's the crystal's change of volume at a fixed number of sites. An atom's listed neighbours are only its nearest, and may leave out bonds that are over about a tenth longer. A charged defect's values depend on where its electrons go, and have the Fermi level tied to the valence band's top unless they name the conduction band. Where a strain splits either edge, dipoles and slopes take its mean, while the series takes the highest valence state and the lowest conduction one. Under biaxial strain the crystal is a film on the named plane with a free face, and under uniaxial stress a bar along the named direction with free sides, both by linear elasticity. Slopes are for the printed orientation under each equivalent plane or direction. The series takes at each sign the one that lowers the energy most, as if the defect could turn. Each charge is oriented and turned by itself, so the difference of two charges' printed slopes needn't be a level's. The values hold only for the printed form and its copies under the host's symmetry. Any form on an unlike site or along an unlike bond (basal instead of along c, or the reverse) wasn't strained, though it can lie close in energy and have slopes of the other sign.", "notes": ["At the charge +2: In the search this pair lay above its separated parts at every Fermi level, so it isn't bound, and would last only while they can't move."], "host_crystal": {"space_group": "P6_3mc", "a_b_c_Å": {"HSE06": [3.073, 3.073, 10.056], "DD-r²SCAN": [3.069, 3.069, 10.048], "r²SCAN": [3.078, 3.078, 10.077]}, "volume_per_atom_Å3": {"HSE06": 10.28, "DD-r²SCAN": 10.25, "r²SCAN": 10.33}, "bulk_modulus_GPa": {"HSE06": 233, "DD-r²SCAN": 235, "r²SCAN": 227}, "elastic_constants_in_HSE06_GPa": {"C11": 528, "C12": 115, "C13": 58, "C33": 577, "C44": 171, "C66": 207}, "band_gap_eV": {"HSE06": 3.15, "DD-r²SCAN": 3.51, "r²SCAN": 2.61}, "gap_under_pressure_meV_per_GPa": {"HSE06": 2.4, "DD-r²SCAN": 3.0, "r²SCAN": 2.2, "G₀W₀": 4.4}, "dipole_to_add_per_unit_charge_for_the_conduction_band_in_HSE06_eV": [-2.6, -2.6, 6.7, 0.0, 0.0, 0.0]}, "states": [{"charge": 2, "net_spin_μB": 0, "structure_in_HSE06": {"point_group_within_0.1_Å": "m", "in_words": "One V has 4 C at 1.89 to 1.96 Å, and lies on a site of Si, which in the perfect crystal has 4 neighbours at a mean 1.88 Å. One As has 4 C at 1.91 to 1.93 Å, and lies on a site of Si, which in the perfect crystal has 4 neighbours at a mean 1.89 Å.", "nearest_atoms_Å": ["V -0.78 -0.45 -1.30", "As 0.78 0.45 1.30", "C -2.35 -1.35 -1.85", "C 0.80 -1.35 -1.85", "C -0.77 1.37 -1.85", "C 2.33 -0.46 0.66", "C 0.77 2.25 0.66", "C -0.79 -0.46 0.66", "C 0.77 0.44 3.23"]}, "Bader_charges_and_volumes_in_HSE06": "V +1.74 e and 8.2 Å³; As +1.45 e and 11.0 Å³; the perfect host's C -2.87 e and 16.3 Å³; the perfect host's Si +2.87 e and 4.3 Å³", "elastic_dipole_eV": {"HSE06": [9.3, 9.4, -1.5, 0.1, 0.2, -0.1], "DD-r²SCAN": [9.6, 9.7, -1.4, 0.1, 0.2, -0.1], "r²SCAN": [10.3, 10.3, -1.1, 0.1, 0.2, 0.0]}, "relaxation_volume_Å3": {"HSE06": 3.9, "DD-r²SCAN": 4.1, "r²SCAN": 4.6}, "relaxation_volume_with_the_Fermi_level_at_the_conduction_band_Å3": {"HSE06": 4.7, "DD-r²SCAN": 5.0, "r²SCAN": 5.3}, "slopes_of_the_formation_energy": {"meV_per_%_of_biaxial_strain": {"(0 0 1)": {"HSE06": -190, "DD-r²SCAN": -196, "r²SCAN": -208}}, "meV_per_%_of_strain_under_uniaxial_stress": {"[1 0 0], [1 1 0]": {"HSE06": -75, "DD-r²SCAN": -78, "r²SCAN": -83}, "[0 1 0]": {"HSE06": -76, "DD-r²SCAN": -79, "r²SCAN": -84}}}}, {"charge": 1, "net_spin_μB": 1, "structure_in_HSE06": {"point_group_within_0.04_Å": "m", "in_words": "One V has 4 C at 1.94 to 2.01 Å, and lies on a site of Si, which in the perfect crystal has 4 neighbours at a mean 1.88 Å. One As has 4 C at 1.90 to 1.93 Å, and lies on a site of Si, which in the perfect crystal has 4 neighbours at a mean 1.89 Å. The largest moments, in μB, are 0.94 on V.", "nearest_atoms_Å": ["V -0.77 -0.44 -1.32", "As 0.77 0.44 1.32", "C -0.79 -0.46 0.70", "C 2.33 -0.47 0.67", "C 0.76 2.25 0.67", "C 0.77 0.44 3.25", "C -0.79 1.42 -1.85", "C 0.83 -1.40 -1.85", "C -2.39 -1.38 -1.87"]}, "Bader_charges_and_volumes_in_HSE06": "V +1.67 e and 8.6 Å³; As +1.45 e and 11.0 Å³", "elastic_dipole_eV": {"HSE06": [10.0, 11.1, 3.1, 0.6, 1.0, -0.9], "DD-r²SCAN": [10.4, 11.3, 3.1, 0.5, 0.9, -0.8], "r²SCAN": [10.5, 11.4, 3.2, 0.5, 0.9, -0.8]}, "relaxation_volume_Å3": {"HSE06": 5.5, "DD-r²SCAN": 5.6, "r²SCAN": 5.9}, "relaxation_volume_with_the_Fermi_level_at_the_conduction_band_Å3": {"HSE06": 5.9, "DD-r²SCAN": 6.1, "r²SCAN": 6.3}, "slopes_of_the_formation_energy": {"meV_per_%_of_biaxial_strain": {"(0 0 1)": {"HSE06": -205, "DD-r²SCAN": -212, "r²SCAN": -214}}, "meV_per_%_of_strain_under_uniaxial_stress": {"[1 0 0], [1 1 0]": {"HSE06": -75, "DD-r²SCAN": -79, "r²SCAN": -80}, "[0 1 0]": {"HSE06": -94, "DD-r²SCAN": -95, "r²SCAN": -96}}}}, {"charge": 0, "net_spin_μB": 2, "structure_in_HSE06": {"point_group_within_0.04_Å": "m", "in_words": "One V has 4 C at 2.00 to 2.07 Å, and lies on a site of Si, which in the perfect crystal has 4 neighbours at a mean 1.88 Å. One As has 4 C at 1.88 to 1.94 Å, and lies on a site of Si, which in the perfect crystal has 4 neighbours at a mean 1.89 Å. The largest moments, in μB, are 1.75 on V.", "nearest_atoms_Å": ["V -0.77 -0.44 -1.32", "As 0.77 0.44 1.32", "C -0.79 -0.46 0.76", "C 2.34 -0.45 0.67", "C 0.78 2.26 0.67", "C 0.79 0.45 3.25", "C 0.91 -1.40 -1.88", "C -2.43 -1.41 -1.88", "C -0.76 1.49 -1.88"]}, "Bader_charges_and_volumes_in_HSE06": "V +1.53 e and 9.2 Å³; As +1.45 e and 11.0 Å³", "elastic_dipole_eV": {"HSE06": [12.5, 12.6, 9.1, 0.1, 0.1, -0.1], "DD-r²SCAN": [12.8, 12.9, 9.3, 0.1, 0.2, -0.1], "r²SCAN": [12.3, 12.4, 8.9, 0.1, 0.2, -0.1]}, "relaxation_volume_Å3": {"HSE06": 7.8, "DD-r²SCAN": 7.9, "r²SCAN": 7.9}, "slopes_of_the_formation_energy": {"meV_per_%_of_biaxial_strain": {"(0 0 1)": {"HSE06": -232, "DD-r²SCAN": -239, "r²SCAN": -231}}, "meV_per_%_of_strain_under_uniaxial_stress": {"[1 0 0], [1 1 0]": {"HSE06": -91, "DD-r²SCAN": -95, "r²SCAN": -92}, "[0 1 0]": {"HSE06": -93, "DD-r²SCAN": -96, "r²SCAN": -93}}}}], "levels": [{"transition": "(+2/+1)", "above_the_valence_band_eV": {"HSE06": 0.57, "DD-r²SCAN": 0.72, "r²SCAN": 0.48}, "growth_of_its_distance_from_the_valence_band_meV_per_GPa": {"HSE06": 10, "DD-r²SCAN": 10, "r²SCAN": 8}, "growth_of_its_distance_from_the_conduction_band_meV_per_GPa": {"HSE06": -8, "DD-r²SCAN": -7, "r²SCAN": -6}}, {"transition": "(+1/0)", "above_the_valence_band_eV": {"HSE06": 1.56, "DD-r²SCAN": 1.64, "r²SCAN": 1.33}, "growth_of_its_distance_from_the_valence_band_meV_per_GPa": {"HSE06": 14, "DD-r²SCAN": 14, "r²SCAN": 12}, "growth_of_its_distance_from_the_conduction_band_meV_per_GPa": {"HSE06": -12, "DD-r²SCAN": -11, "r²SCAN": -10}}], "agreement_of_the_methods": "Each of the defect's volumes and slopes has 3 methods. Of the 18 that aren't close to zero, they agree on every sign, and their range is a median 8% of the largest size. They agree on the order of the charges' volumes.", "series_in_HSE06": {"hydrostatic_pressure": {"volume_change_%": [-1.5, 0.0, 1.5], "pressure_GPa": [3.6, 0.0, -3.38], "band_gap_eV": [3.154, 3.146, 3.137], "charge_+2": {"change_in_formation_energy_meV": [87, 0, -84], "the_same_at_the_conduction_band_meV": [103, 0, -102], "mean_distance_from_V_to_its_4_nearest_C_Å": [1.904, 1.913, 1.921], "mean_distance_from_As_to_its_4_nearest_C_Å": [1.911, 1.92, 1.93]}, "charge_+1": {"change_in_formation_energy_meV": [122, 0, -119], "the_same_at_the_conduction_band_meV": [130, 0, -128], "mean_distance_from_V_to_its_4_nearest_C_Å": [1.954, 1.963, 1.972], "mean_distance_from_As_to_its_4_nearest_C_Å": [1.909, 1.918, 1.928]}, "charge_0": {"change_in_formation_energy_meV": [173, 0, -169], "mean_distance_from_V_to_its_4_nearest_C_Å": [2.013, 2.023, 2.033], "mean_distance_from_As_to_its_4_nearest_C_Å": [1.908, 1.918, 1.927]}, "(+2/+1)_above_the_valence_band_eV": [0.608, 0.572, 0.538], "(+1/0)_above_the_valence_band_eV": [1.606, 1.555, 1.506]}, "biaxial_strain_on_(0 0 1)": {"strain_%": [-2.0, -1.0, 0.0, 1.0, 2.0], "stress_GPa": [-13.71, -6.58, 0.0, 6.06, 11.62], "volume_change_per_unit_strain": 1.8, "band_gap_eV": [2.986, 3.073, 3.146, 3.145, 3.042], "rise_of_the_valence_top_beyond_its_mean_slope_meV": [14, 3, 0, 62, 158], "charge_+2": {"change_in_formation_energy_meV": [396, 195, 0, -71, -80], "the_same_at_the_conduction_band_meV": [76, 49, 0, -73, -288], "mean_distance_from_V_to_its_4_nearest_C_Å": [1.892, 1.902, 1.913, 1.924, 1.935], "mean_distance_from_As_to_its_4_nearest_C_Å": [1.895, 1.908, 1.92, 1.933, 1.946]}, "charge_+1": {"change_in_formation_energy_meV": [414, 207, 0, -146, -260], "the_same_at_the_conduction_band_meV": [254, 134, 0, -146, -364], "mean_distance_from_V_to_its_4_nearest_C_Å": [1.939, 1.951, 1.963, 1.976, 1.989], "mean_distance_from_As_to_its_4_nearest_C_Å": [1.894, 1.906, 1.918, 1.931, 1.944]}, "charge_0": {"change_in_formation_energy_meV": [457, 231, 0, -233, -468], "mean_distance_from_V_to_its_4_nearest_C_Å": [1.995, 2.009, 2.023, 2.037, 2.051], "mean_distance_from_As_to_its_4_nearest_C_Å": [1.893, 1.905, 1.918, 1.93, 1.943]}, "(+2/+1)_above_the_valence_band_eV": [0.591, 0.584, 0.572, 0.498, 0.393], "(+1/0)_above_the_valence_band_eV": [1.598, 1.579, 1.555, 1.468, 1.347]}, "uniaxial_stress_along_[1 0 0]_unless_another_is_named": {"strain_%": [-1.0, 0.0, 1.0], "stress_GPa": [-5.12, 0.0, 4.87], "volume_change_per_unit_strain": 0.71, "band_gap_eV": [3.04, 3.146, 3.068], "rise_of_the_valence_top_beyond_its_mean_slope_meV": [55, 0, 50], "charge_+2": {"direction": ["[1 0 0]", null, "[0 1 0]"], "change_in_formation_energy_meV": [181, 0, 18], "the_same_at_the_conduction_band_meV": [-31, 0, -138], "mean_distance_from_V_to_its_4_nearest_C_Å": [1.909, 1.913, 1.917], "mean_distance_from_As_to_its_4_nearest_C_Å": [1.915, 1.92, 1.925]}, "charge_+1": {"direction": ["[1 0 0]", null, "[0 1 0]"], "change_in_formation_energy_meV": [122, 0, -47], "the_same_at_the_conduction_band_meV": [16, 0, -125], "mean_distance_from_V_to_its_4_nearest_C_Å": [1.959, 1.963, 1.969], "mean_distance_from_As_to_its_4_nearest_C_Å": [1.913, 1.918, 1.923]}, "charge_0": {"direction": ["[1 0 0]", null, "[0 1 0]"], "change_in_formation_energy_meV": [88, 0, -96], "mean_distance_from_V_to_its_4_nearest_C_Å": [2.018, 2.023, 2.029], "mean_distance_from_As_to_its_4_nearest_C_Å": [1.913, 1.918, 1.923]}, "(+2/+1)_above_the_valence_band_eV": [0.513, 0.572, 0.508], "(+1/0)_above_the_valence_band_eV": [1.522, 1.555, 1.506]}}, "run_times": ["HSE06 relaxation and search for lower states of the perfect supercell, in the DFT code (400 atoms): 36 s on one H200.", "HSE06 relaxation and search for lower states, in the DFT code, 3 runs (400 atoms): 39 to 63 s each on one H100.", "HSE06 relaxations and searches for lower states under strain of the perfect supercell, in the DFT code, 4 runs (400 atoms): 63 to 113 s each on one H200.", "HSE06 relaxations and searches for lower states under strain, in the DFT code, 3 runs (400 atoms): 257 to 498 s each on one H100.", "DD-r²SCAN relaxation and search for lower states of the perfect supercell, in the DFT code (400 atoms): 45 s on one H100.", "DD-r²SCAN relaxation and search for lower states, in the DFT code, 3 runs (400 atoms): 55 to 128 s each on one H100.", "r²SCAN relaxation and search for lower states of the perfect supercell, in the DFT code (400 atoms): 122 s on 16 vCPUs (AMD EPYC).", "r²SCAN relaxation and search for lower states, in the DFT code, 3 runs (400 atoms): 280 to 653 s each on 16 vCPUs (AMD EPYC 9755, Intel Xeon 6975P-C)."]}